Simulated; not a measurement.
{"material": "P6₃/mmc YCuO₂(11-20) on P6₃mc GaN(0001)A", "family": "junctions of semiconductors and insulators", "design": {"substrate": "GaN", "film": "YCuO2", "fit": 1}, "method": "One abrupt interface between two stoichiometric slabs in vacuum, at 0 K, with the film strained to the substrate. Indices are on the axes of each space group's standard setting. Each crystal was relaxed beforehand in r²SCAN+rVV10 in VASP. The learned potential PET-MAD ranked its faces and endings, and with D3 chose the arrangement, and but for magnetic metals and some other magnets set the film's thinning and inner displacements and each slab's far face, which DFT holds as they are. r²SCAN+rVV10 in our DFT code (PAW, 480 eV, dipole correction) relaxed up to 6 Å on each side of the interface, and the same atoms of each slab alone, for up to three pairs of endings. The values are those of the pair with the highest work of separation less the cost of its two cuts, which is the potential's less what the bare slabs gain in DFT. Band edges are those of the unstrained bulk crystals in HSE06, plus any spin–orbit shift from r²SCAN in VASP, lined up by the atoms' potentials in each slab's middle, and followed to the interface along any field there.", "check_against_measurements": {"summary": "The valence offsets were compared with published measurements on 103 pairs, whatever face was measured, and the conduction offsets on 40, many of them derived from measured gaps. They were 0.91 and 0.93 eV off (root mean square). Half of the valence offsets were within 0.38 eV, but 19 missed by over 1 eV, and the worst by 3.9 eV. Sorted afterwards, those with a face that is said to be made neutral by a partly filled plane, or with a warning of a field, did no better than predicting no change, and those with a gap of over 6 eV were about 1.2 eV off. The work and the dipole are unchecked. About a fifth of the library was added after this comparison: most of its magnets, ordered alloys and semimetals, every crystal of over 24 atoms, and those with Pr, Nd or a noble gas.", "properties": {"valence offset": {"bar": "missed, with a mean error in a change of 0.92 eV, against a bar of 0.35 and 1.76 for predicting no change", "least_change_taken_as_resolved": "0.95 eV"}, "conduction offset": {"bar": "missed, with a mean error in a change of 0.70 eV, against a bar of 0.35 and 1.42 for predicting no change", "least_change_taken_as_resolved": "0.95 eV"}}}, "warnings": ["Nothing tests how far the two crystals would react in time, or whether this interface could be grown. Other faces, endings or oxygen contents can give very different values."], "caution": "Some of these results are doubtful; see the notes after them.", "substrate": {"formula": "GaN", "space_group": "P6_3mc", "lattice_lengths_A": [3.182, 3.182, 5.183], "face": "(0001)A", "cells_in_the_ending": 4, "outer_planes_before_relaxing": "Ga₃, N₄ at 0.6 Å, Ga₄ at 2.6 Å", "on_the_relaxed_bare_face": "each element's outermost atom lies at a depth of 0.0 Å for Ga and 0.3 Å for N", "hse06_gap_eV": 3.2, "r2scan_rvv10_gap_without_spin_orbit_coupling_eV": 2.32, "spin_orbit_coupling_included": true, "bare_ionisation_energy_eV": 5.61, "bare_electron_affinity_eV": 2.41}, "film": {"formula": "YCuO2", "space_group": "P6_3/mmc", "lattice_lengths_A": [3.519, 3.519, 11.347], "face": "(11-20)", "cells_in_the_ending": 1, "outer_planes_before_relaxing": "Y₂Cu₂O₄, Y₂Cu₂O₄ at 1.8 Å", "on_the_relaxed_bare_face": "each element's outermost atom lies at a depth of 0.0 Å for O, 0.0 Å for Cu and 0.1 Å for Y", "note": "The lattice lengths are the unstrained crystal's, and the bare levels the strained film's.", "hse06_gap_eV": 3.93, "r2scan_rvv10_gap_without_spin_orbit_coupling_eV": 2.94, "spin_orbit_coupling_included": true, "bare_ionisation_energy_eV": 5.18, "bare_electron_affinity_eV": 1.25}, "fit": "1 cell of YCuO₂(11-20) on 8 of GaN(0001)A, with [1-100] along [11-20], in 70.2 Å² and 232 atoms; the film is strained by +4.4% and −2.9% in the plane and −0.1% along its normal", "values": {"valence_offset_eV": 0.79, "conduction_offset_eV": 1.51, "work_of_separation_J_per_m2": 2.38, "shortest_distance_across_A": 1.88, "interface_dipole_eV": 0.36, "alignment": "staggered (type II), with the lower conduction edge in GaN and the higher valence edge in YCuO₂"}, "standard_errors": {"valence_offset_eV": 0.1, "conduction_offset_eV": 0.1, "interface_dipole_eV": 0.1}, "definitions": {"valence_offset_eV": "The film's valence edge less the substrate's.", "conduction_offset_eV": "The film's conduction edge less the substrate's.", "work_of_separation_J_per_m2": "The energy to part the interface into two relaxed slabs, with the film still strained.", "shortest_distance_across_A": "The shortest distance between an atom of the substrate and one of the film.", "interface_dipole_eV": "How far joining raises the film's levels against the substrate's, from where a common vacuum level puts them.", "standard_errors": "Rough allowances for tied endings, a field in a slab, charge in r²SCAN's bands or a semimetal's gap on the k-mesh. They aren't statistical, and leave out the method's own error."}, "search": ["the learned potential PET-MAD, with D3's dispersion, relaxed 32 placings of 2 pairs of endings, and has a work of separation of 2.35 J/m² for this one", "GaN(0001)A is made neutral by a partly filled outer plane, and ends, before relaxing and in 4 cells of its face, in Ga₃, N₄ at 0.6 Å, Ga₄ at 2.6 Å", "YCuO₂ ends, before relaxing and in one cell of its face, in Y₂Cu₂O₄, Y₂Cu₂O₄ at 1.8 Å"], "other_endings": ["in the same DFT with GaN ending in N, Ga₄ at 2.0 Å, N₄ at 2.6 Å, which ranks 0.23 J/m² behind: valence offset +0.55 eV, conduction offset +1.28 eV, dipole −1.73 eV and work of separation 1.82 J/m², with a bare ionisation energy of 7.47 eV for GaN and Cu–N nearest across (its joined cell's furthest atom, of N, moved 1.62 Å; less sure, for a field in a slab, next to no gap in the joined cell, states deep in a bare slab's gap, a rearranged joined cell, a rearranged bare slab and the start of a reaction or of mixing)"], "bonding": "shortest distance across 1.88 Å (O–Ga, the film's atom first); contacts within 1.17 times their covalent radii and 0.7 Å of both atoms' shortest: O–Ga 5.7 per nm² at 1.88–1.92 Å, Y–N 8.6 per nm² at 2.26–2.38 Å, Cu–Ga 1.4 per nm² at 2.90 Å", "structure": {"cell_A": [[6.365, 0.0, 0.0], [0.0, 11.024, 0.0], [0.0, 0.0, 56.0]], "symbols": "Ga N N N N Ga Ga Ga Ga N N N N Ga Ga Ga Ga N N N N Ga Ga Ga Ga N N N N Ga Ga Ga Ga N N N N Ga Ga Ga Ga N N N N Ga Ga Ga Ga N N N N Ga Ga Ga Ga N N N N Ga Ga Ga Ga N N N N Ga Ga Ga Ga N N N N Ga Ga Ga Ga N N N N Ga Ga Ga Ga N N N N Ga Ga Ga Ga N N N N Ga Ga Ga Ga N N N N Ga Ga Ga Ga N N N N Ga Ga Ga Ga N N N N Ga Ga Ga Ga N N N N Ga Ga Ga Ga N N N N Ga Ga Ga Y Y Cu Cu O O O O Y Y Cu Cu O O O O Y Y Cu Cu O O O O Y Y Cu Cu O O O O Y Y Cu Cu O O O O Y Y Cu Cu O O O O Y Y Cu Cu O O O O Y Y Cu Cu O O O O Y Y Cu Cu O O O O Y Y Cu Cu O O O O Y Y Cu Cu O O O O", "substrate_atoms": 144, "positions_from_the_learned_potential_A": [[3.21, 3.67, 6.91], [4.77, 0.92, 8.98], [3.18, 3.67, 8.84], [1.59, 0.92, 8.99], [6.36, 3.67, 8.99], [1.57, 4.61, 9.43], [3.18, 1.81, 9.43], [4.8, 4.61, 9.43], [6.36, 1.84, 9.38], [1.6, 4.59, 11.44], [3.18, 1.85, 11.44], [4.77, 4.59, 11.44], [0.0, 1.84, 11.44], [4.78, 0.92, 12.01], [3.18, 3.67, 12.04], [1.59, 0.92, 12.01], [0.0, 3.67, 12.01], [4.77, 0.92, 13.99], [3.18, 3.67, 13.99], [1.59, 0.92, 13.99], [-0.0, 3.67, 13.99], [1.59, 4.59, 14.63], [3.18, 1.84, 14.63], [4.77, 4.59, 14.63], [-0.0, 1.84, 14.63], [1.59, 4.59, 16.59], [3.18, 1.84, 16.59], [4.77, 4.59, 16.59], [-0.0, 1.84, 16.59], [4.77, 0.92, 17.23], [3.18, 3.67, 17.23], [1.59, 0.92, 17.23], [-0.0, 3.67, 17.23], [4.77, 0.92, 19.18], [3.18, 3.67, 19.18], [1.59, 0.92, 19.18], [-0.0, 3.67, 19.18], [1.59, 4.59, 19.82], [3.18, 1.84, 19.82], [4.77, 4.59, 19.82], [-0.0, 1.84, 19.82], [1.59, 4.59, 21.77], [3.18, 1.84, 21.77], [4.77, 4.59, 21.77], [-0.0, 1.84, 21.77], [4.77, 0.92, 22.41], [3.18, 3.67, 22.41], [1.59, 0.92, 22.41], [-0.0, 3.67, 22.41], [4.77, 0.92, 24.36], [3.18, 3.67, 24.36], [1.59, 0.92, 24.36], [-0.0, 3.67, 24.36], [1.59, 4.59, 25.0], [3.18, 1.84, 25.0], [4.77, 4.59, 25.0], [-0.0, 1.84, 25.0], [1.58, 4.61, 26.94], [3.17, 1.85, 26.95], [4.77, 4.59, 26.93], [6.33, 1.82, 26.97], [4.72, 0.89, 27.6], [3.16, 3.71, 27.61], [1.59, 0.91, 27.52], [0.01, 3.69, 27.56], [4.66, 0.94, 29.61], [3.13, 3.76, 29.52], [1.56, 0.91, 29.48], [6.32, 3.63, 29.49], [3.1, 1.95, 30.1], [4.75, 4.57, 30.05], [6.3, 1.8, 29.78], [0.02, 9.19, 6.91], [1.59, 6.43, 8.98], [0.0, 9.18, 8.84], [4.77, 6.43, 8.99], [3.18, 9.18, 8.99], [4.75, 10.12, 9.43], [6.36, 7.32, 9.43], [1.62, 10.12, 9.43], [3.18, 7.35, 9.38], [4.78, 10.1, 11.44], [0.0, 7.36, 11.44], [1.58, 10.1, 11.44], [3.18, 7.35, 11.44], [1.6, 6.43, 12.01], [0.0, 9.19, 12.04], [4.77, 6.43, 12.01], [3.18, 9.18, 12.01], [1.59, 6.43, 13.99], [-0.0, 9.19, 13.99], [4.77, 6.43, 13.99], [3.18, 9.19, 13.99], [4.77, 10.11, 14.63], [6.36, 7.35, 14.63], [1.59, 10.11, 14.63], [3.18, 7.35, 14.63], [4.77, 10.11, 16.59], [6.36, 7.35, 16.59], [1.59, 10.11, 16.59], [3.18, 7.35, 16.59], [1.59, 6.43, 17.23], [-0.0, 9.19, 17.23], [4.77, 6.43, 17.23], [3.18, 9.19, 17.23], [1.59, 6.43, 19.18], [-0.0, 9.19, 19.18], [4.77, 6.43, 19.18], [3.18, 9.19, 19.18], [4.77, 10.11, 19.82], [6.36, 7.35, 19.82], [1.59, 10.11, 19.82], [3.18, 7.35, 19.82], [4.77, 10.11, 21.77], [6.36, 7.35, 21.77], [1.59, 10.11, 21.77], [3.18, 7.35, 21.77], [1.59, 6.43, 22.41], [-0.0, 9.19, 22.41], [4.77, 6.43, 22.41], [3.18, 9.19, 22.41], [1.59, 6.43, 24.36], [-0.0, 9.19, 24.36], [4.77, 6.43, 24.36], [3.18, 9.19, 24.36], [4.77, 10.11, 25.0], [6.36, 7.35, 25.0], [1.59, 10.11, 25.0], [3.18, 7.35, 25.0], [4.79, 10.1, 26.95], [0.04, 7.36, 27.0], [1.59, 10.1, 26.94], [3.18, 7.33, 26.94], [1.62, 6.4, 27.66], [0.01, 9.22, 27.64], [4.79, 6.43, 27.51], [3.19, 9.18, 27.55], [1.65, 6.41, 29.72], [0.08, 9.21, 29.65], [4.82, 6.42, 29.45], [3.21, 9.17, 29.42], [0.05, 7.36, 29.91], [1.72, 10.1, 30.13], [3.25, 7.41, 30.08], [0.32, 9.36, 48.96], [0.32, 3.85, 48.96], [4.79, 6.6, 49.02], [2.22, 1.09, 49.01], [4.75, 8.39, 49.08], [2.25, 10.33, 49.09], [2.25, 2.87, 49.08], [4.75, 4.82, 49.09], [3.5, 9.36, 47.52], [3.5, 3.86, 47.52], [1.33, 6.61, 47.33], [5.67, 1.1, 47.32], [1.37, 8.39, 47.37], [5.63, 10.35, 47.38], [5.63, 2.88, 47.37], [1.38, 4.83, 47.38], [0.32, 9.37, 45.59], [0.32, 3.86, 45.59], [4.57, 6.61, 45.66], [2.44, 1.1, 45.66], [4.57, 8.41, 45.66], [2.43, 10.33, 45.66], [2.43, 2.9, 45.66], [4.57, 4.82, 45.66], [3.5, 9.37, 43.89], [3.5, 3.86, 43.89], [1.39, 6.61, 43.89], [5.61, 1.1, 43.89], [1.39, 8.4, 43.89], [5.61, 10.34, 43.89], [5.61, 2.89, 43.89], [1.4, 4.83, 43.89], [0.32, 9.37, 42.13], [0.32, 3.86, 42.13], [4.57, 6.61, 42.13], [2.43, 1.1, 42.13], [4.58, 8.4, 42.13], [2.43, 10.34, 42.13], [2.43, 2.89, 42.13], [4.58, 4.83, 42.13], [3.5, 9.37, 40.37], [3.5, 3.86, 40.37], [1.39, 6.61, 40.37], [5.61, 1.1, 40.37], [1.39, 8.4, 40.37], [5.61, 10.34, 40.37], [5.61, 2.89, 40.37], [1.4, 4.83, 40.37], [0.32, 9.37, 38.62], [0.32, 3.86, 38.62], [4.57, 6.61, 38.62], [2.43, 1.1, 38.62], [4.58, 8.4, 38.62], [2.43, 10.34, 38.62], [2.43, 2.89, 38.62], [4.58, 4.83, 38.62], [3.5, 9.37, 36.86], [3.5, 3.86, 36.86], [1.39, 6.61, 36.86], [5.61, 1.1, 36.86], [1.39, 8.4, 36.86], [5.61, 10.34, 36.86], [5.61, 2.89, 36.86], [1.4, 4.83, 36.86], [0.18, 9.33, 35.02], [0.45, 3.82, 35.03], [4.6, 6.52, 35.08], [2.39, 1.03, 35.15], [4.5, 8.31, 35.18], [2.3, 10.28, 35.13], [2.52, 2.81, 35.15], [4.69, 4.74, 35.07], [3.18, 9.06, 33.49], [3.8, 3.54, 33.39], [1.43, 6.42, 33.47], [5.63, 0.8, 33.4], [1.22, 8.16, 33.55], [5.28, 10.1, 33.12], [5.76, 2.52, 33.65], [1.76, 4.69, 33.24], [4.73, 10.06, 30.91], [1.41, 4.44, 31.04], [4.89, 6.41, 32.29], [1.65, 0.97, 32.68], [4.04, 7.95, 31.75], [2.52, 10.45, 31.81], [2.55, 2.51, 31.82], [5.22, 4.64, 31.89]], "relaxed_positions_A": [[3.21, 3.67, 6.91], [4.77, 0.92, 8.98], [3.18, 3.67, 8.84], [1.59, 0.92, 8.99], [6.36, 3.67, 8.99], [1.57, 4.61, 9.43], [3.18, 1.81, 9.43], [4.8, 4.61, 9.43], [6.36, 1.84, 9.38], [1.6, 4.59, 11.44], [3.18, 1.85, 11.44], [4.77, 4.59, 11.44], [0.0, 1.84, 11.44], [4.78, 0.92, 12.01], [3.18, 3.67, 12.04], [1.59, 0.92, 12.01], [0.0, 3.67, 12.01], [4.77, 0.92, 13.99], [3.18, 3.67, 13.99], [1.59, 0.92, 13.99], [0.0, 3.67, 13.99], [1.59, 4.59, 14.63], [3.18, 1.84, 14.63], [4.77, 4.59, 14.63], [0.0, 1.84, 14.63], [1.59, 4.59, 16.59], [3.18, 1.84, 16.59], [4.77, 4.59, 16.59], [0.0, 1.84, 16.59], [4.77, 0.92, 17.23], [3.18, 3.67, 17.23], [1.59, 0.92, 17.23], [0.0, 3.67, 17.23], [4.77, 0.92, 19.18], [3.18, 3.67, 19.18], [1.59, 0.92, 19.18], [0.0, 3.67, 19.18], [1.59, 4.59, 19.82], [3.18, 1.84, 19.82], [4.77, 4.59, 19.82], [0.0, 1.84, 19.82], [1.59, 4.59, 21.77], [3.18, 1.84, 21.77], [4.77, 4.59, 21.77], [0.0, 1.84, 21.77], [4.77, 0.92, 22.41], [3.18, 3.67, 22.41], [1.59, 0.92, 22.41], [0.0, 3.67, 22.41], [4.77, 0.92, 24.36], [3.18, 3.67, 24.36], [1.59, 0.92, 24.36], [0.0, 3.67, 24.36], [1.59, 4.59, 25.0], [3.18, 1.84, 25.0], [4.77, 4.59, 25.0], [0.0, 1.84, 25.0], [1.58, 4.61, 26.94], [3.17, 1.85, 26.95], [4.78, 4.58, 26.93], [6.34, 1.82, 26.96], [4.72, 0.89, 27.61], [3.17, 3.71, 27.61], [1.59, 0.91, 27.52], [0.01, 3.68, 27.57], [4.67, 0.94, 29.61], [3.14, 3.75, 29.52], [1.56, 0.91, 29.48], [6.32, 3.62, 29.5], [3.1, 1.94, 30.1], [4.75, 4.57, 30.06], [6.3, 1.8, 29.82], [0.02, 9.19, 6.91], [1.59, 6.43, 8.98], [0.0, 9.18, 8.84], [4.77, 6.43, 8.99], [3.18, 9.18, 8.99], [4.75, 10.12, 9.43], [6.36, 7.32, 9.43], [1.62, 10.12, 9.43], [3.18, 7.35, 9.38], [4.78, 10.1, 11.44], [0.0, 7.36, 11.44], [1.58, 10.1, 11.44], [3.18, 7.35, 11.44], [1.6, 6.43, 12.01], [0.0, 9.19, 12.04], [4.77, 6.43, 12.01], [3.18, 9.18, 12.01], [1.59, 6.43, 13.99], [0.0, 9.19, 13.99], [4.77, 6.43, 13.99], [3.18, 9.19, 13.99], [4.77, 10.11, 14.63], [6.36, 7.35, 14.63], [1.59, 10.11, 14.63], [3.18, 7.35, 14.63], [4.77, 10.11, 16.59], [6.36, 7.35, 16.59], [1.59, 10.11, 16.59], [3.18, 7.35, 16.59], [1.59, 6.43, 17.23], [0.0, 9.19, 17.23], [4.77, 6.43, 17.23], [3.18, 9.19, 17.23], [1.59, 6.43, 19.18], [0.0, 9.19, 19.18], [4.77, 6.43, 19.18], [3.18, 9.19, 19.18], [4.77, 10.11, 19.82], [6.36, 7.35, 19.82], [1.59, 10.11, 19.82], [3.18, 7.35, 19.82], [4.77, 10.11, 21.77], [6.36, 7.35, 21.77], [1.59, 10.11, 21.77], [3.18, 7.35, 21.77], [1.59, 6.43, 22.41], [0.0, 9.19, 22.41], [4.77, 6.43, 22.41], [3.18, 9.19, 22.41], [1.59, 6.43, 24.36], [0.0, 9.19, 24.36], [4.77, 6.43, 24.36], [3.18, 9.19, 24.36], [4.77, 10.11, 25.0], [6.36, 7.35, 25.0], [1.59, 10.11, 25.0], [3.18, 7.35, 25.0], [4.8, 10.1, 26.95], [0.04, 7.36, 26.99], [1.59, 10.1, 26.94], [3.18, 7.33, 26.94], [1.62, 6.4, 27.66], [0.01, 9.21, 27.65], [4.79, 6.43, 27.52], [3.2, 9.18, 27.56], [1.65, 6.41, 29.71], [0.09, 9.2, 29.65], [4.82, 6.41, 29.46], [3.21, 9.17, 29.43], [0.04, 7.34, 29.97], [1.73, 10.1, 30.13], [3.27, 7.4, 30.08], [0.3, 9.39, 48.97], [0.3, 3.88, 48.97], [4.77, 6.63, 49.02], [2.2, 1.12, 49.02], [4.73, 8.42, 49.09], [2.23, 10.36, 49.1], [2.23, 2.9, 49.09], [4.74, 4.85, 49.1], [3.48, 9.39, 47.53], [3.48, 3.89, 47.53], [1.31, 6.64, 47.33], [5.65, 1.13, 47.33], [1.36, 8.42, 47.38], [5.61, 10.37, 47.38], [5.61, 2.9, 47.37], [1.36, 4.86, 47.38], [0.3, 9.4, 45.6], [0.3, 3.89, 45.6], [4.56, 6.64, 45.67], [2.42, 1.13, 45.67], [4.55, 8.44, 45.66], [2.41, 10.36, 45.66], [2.42, 2.93, 45.66], [4.56, 4.85, 45.66], [3.48, 9.4, 43.89], [3.48, 3.89, 43.89], [1.37, 6.64, 43.89], [5.6, 1.13, 43.89], [1.38, 8.43, 43.89], [5.59, 10.37, 43.89], [5.59, 2.92, 43.89], [1.38, 4.86, 43.89], [0.3, 9.4, 42.14], [0.3, 3.89, 42.14], [4.55, 6.64, 42.14], [2.41, 1.13, 42.14], [4.56, 8.43, 42.14], [2.41, 10.37, 42.14], [2.41, 2.92, 42.14], [4.56, 4.86, 42.14], [3.48, 9.4, 40.38], [3.48, 3.89, 40.38], [1.37, 6.64, 40.38], [5.6, 1.13, 40.38], [1.38, 8.43, 40.38], [5.59, 10.37, 40.38], [5.59, 2.92, 40.38], [1.38, 4.86, 40.38], [0.3, 9.4, 38.62], [0.3, 3.89, 38.62], [4.55, 6.64, 38.62], [2.41, 1.13, 38.62], [4.56, 8.43, 38.62], [2.41, 10.37, 38.62], [2.41, 2.92, 38.62], [4.56, 4.86, 38.62], [3.48, 9.4, 36.86], [3.48, 3.89, 36.86], [1.37, 6.64, 36.86], [5.6, 1.13, 36.86], [1.38, 8.43, 36.86], [5.59, 10.37, 36.86], [5.59, 2.92, 36.86], [1.38, 4.86, 36.86], [0.16, 9.35, 35.03], [0.42, 3.84, 35.03], [4.6, 6.54, 35.04], [2.36, 1.05, 35.11], [4.49, 8.33, 35.19], [2.29, 10.3, 35.12], [2.5, 2.83, 35.17], [4.66, 4.76, 35.07], [3.18, 9.06, 33.49], [3.77, 3.56, 33.4], [1.34, 6.43, 33.41], [5.63, 0.82, 33.37], [1.21, 8.18, 33.56], [5.27, 10.12, 33.14], [5.72, 2.53, 33.67], [1.72, 4.7, 33.23], [4.75, 10.06, 30.92], [1.42, 4.45, 31.02], [5.0, 6.45, 32.35], [1.67, 0.96, 32.68], [4.05, 7.94, 31.75], [2.51, 10.44, 31.82], [2.55, 2.49, 31.82], [5.16, 4.65, 31.9]], "largest_force_eV_per_A": 0.077}, "notes_on_the_results": {"warnings": ["The slab of GaN carries a field, by which its levels are put 0.59 eV lower at the interface than in its middle. The values are less sure for that.", "Alone, the slab of GaN has states deep in its gap, as a face that isn't fully reconstructed does. Its bare levels, the dipole and the work may therefore be far from a real surface's, and so may the line-up where the crystals hardly bond.", "The slab of YCuO₂ carries a field, by which its levels are put 0.25 eV higher at the interface than in its middle. The values are less sure for that.", "The joined cell has next to no gap in r²SCAN, so the offsets depend on how the states there are filled.", "The joined cell has rearranged, moving an atom of Y in YCuO₂ by 2.1 Å, and another search could end elsewhere."]}, "run_times": ["structure search with the learned potential PET-MAD and D3 (232 atoms): 1,011 s on 16 vCPUs (AMD EPYC).", "r²SCAN+rVV10 potentials and edges of a bulk crystal in our DFT code, 2 runs (4 to 8 atoms): 6 s each on 16 vCPUs (AMD EPYC, Intel Xeon).", "HSE06 band edges of a bulk crystal in our DFT code, 2 runs (4 to 8 atoms): 9 to 12 s each on 16 vCPUs (AMD EPYC, Intel Xeon).", "r²SCAN+rVV10 relaxation of a slab in our DFT code, 5 runs (88 to 232 atoms): 100 to 1,617 s each on 16 vCPUs (AMD EPYC).", "r²SCAN+rVV10 single point of a slab in our DFT code, 5 runs (88 to 232 atoms): 70 to 410 s each on 16 vCPUs (AMD EPYC)."]}